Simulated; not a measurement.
{"formula": "SrB12Cl12", "space_group": "P31c", "property": "Bader charges", "method": {"name": "r²SCAN, with Bader's analysis of the density", "program": "our DFT code", "known_error": "In our tests on over 100 crystals, our DFT code's and VASP's mean charges of an element differed by 0.01 e in the median, and by about 0.3 e at most, in perchlorates, where our DFT code's match a calculation with all the electrons."}, "notes": ["Sites are numbered by element in the order of the structure's list, and are given only where an element's atoms differ by 0.05 e or more.", "A Bader charge is not an oxidation state: in a salt it's usually smaller, and in an alloy it also counts how the atoms share the space.", "Our own script averages the atoms' charges, and gives any maximum of the density on a bond between two like atoms of a non-metal or metalloid to those atoms.", "The remaining notes are on the crystal's structure and ground state.", "The gap in r²SCAN is typically 20 to 30% too narrow, by our tests."], "structure": {"cell": {"a": 9.055, "c": 14.772}, "sites": [["Sr", "2b", "1/3", "2/3", 0.0017], ["B", "6c", 0.1257, 0.5256, 0.3441], ["B", "6c", 0.1905, 0.7326, 0.387], ["B", "6c", 0.2053, 0.5786, 0.4558], ["B", "6c", 0.2467, 0.7087, 0.2744], ["Cl", "6c", 0.038, 0.7956, 0.4131], ["Cl", "6c", 0.0638, 0.4778, 0.5493], ["Cl", "6c", 0.0962, 0.4729, 0.8248], ["Cl", "6c", 0.1619, 0.756, 0.1758]], "relaxed_in": "r²SCAN", "starting_structure": "a guess, made by putting other elements into another crystal's structure, and relaxing or resizing it with learned potentials"}, "values": {"mean_charges_e": {"Sr": 1.72, "B": 0.57, "Cl": -0.71}, "charges_of_unlike_sites_e": {"B1": 0.55, "B2": 0.64, "B3": 0.54, "B4": 0.55}, "mean_basin_volumes_Å3": {"Sr": 21.7, "B": 5.7, "Cl": 31.0}}, "ground_state": {"method": "r²SCAN", "program": "our DFT code", "energy_above_hull_meV_per_atom": 0, "magnetic_order": "none"}, "notes_on_the_results": {"notes": ["The basins leave out 12% of the cell, where the density is under 0.001 electrons per bohr³."]}, "run_times": {"this_property": ["Our DFT code, r²SCAN single point with Bader charges (50 atoms, 48 k-points): 37 s on 16 vCPUs (Intel Xeon)."]}}